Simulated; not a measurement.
{"material": "P4₂/mnm IrO₂(100) on R-3m RbPrSe₂(10-14)", "family": "metals on semiconductors and insulators", "design": {"substrate": "RbPrSe2", "film": "IrO2", "fit": 1}, "method": "One abrupt interface between two stoichiometric slabs in vacuum, at 0 K, with the film strained to the substrate. Indices are on the axes of each space group's standard setting. Each crystal was relaxed beforehand in r²SCAN+rVV10 in VASP. The learned potential PET-MAD ranked its faces and endings, and with D3 chose the arrangement, and but for magnetic metals and some other magnets set the film's thinning and inner displacements and each slab's far face, which DFT holds as they are. r²SCAN+rVV10 in our DFT code (PAW, 480 eV, dipole correction) relaxed up to 6 Å on each side of the interface, and the same atoms of each slab alone, for up to three pairs of endings. The values are those of the pair with the highest work of separation less the cost of its two cuts, which is the potential's less what the bare slabs gain in DFT. Band edges are those of the unstrained bulk crystals in HSE06, plus any spin–orbit shift from r²SCAN in VASP, lined up by the atoms' potentials in each slab's middle, and followed to the interface along any field there.", "check_against_measurements": {"summary": "The barriers were compared with published measurements on 249 pairs, whatever face was measured and with a pair's two barriers related by its measured gap, and were 0.45 eV off for electrons and 0.53 for holes (root mean square), with the largest misses on wide gaps. Their differences between two substrates under one metal beat predicting none, though for electrons only narrowly without the gaps of over 5 eV, but those between two metals on one substrate didn't: they were 0.44 eV off against 0.38, though 70% of those measured at 0.2 eV or more had the right sign. The works were compared with those of 62 pairs, mostly from liquid drops on ceramics or glass and then raised by 28% (the median by which the solid metals' calculated surface energies exceed their liquids' measured surface tensions), and were 0.76 J/m² too high on average, most of all on nitrides, SiC and diamond, and their differences were worse than predicting none (1.04 against 0.54 J/m²). The dipole is unchecked. Where two metals' barriers were calculated to differ by 0.65 eV or more, the measured difference was typically a third of that, so a ranking of metals is the calculation's, and may not hold in real contacts. The 25 electron barriers that were calculated at 0.6 eV or less, with 1.5 eV or more for holes, were 0.5 eV too low on average. About a fifth of the library was added after this comparison: most of its magnets, ordered alloys and semimetals, every crystal of over 24 atoms, and those with Pr, Nd or a noble gas. Eleven electron barriers with those metals, seven of them Cr's, were then 0.77 eV off, or 0.43 without Cr on BN, which was 2.2 eV too low. Three more were stopped unfinished.", "properties": {"electron barrier": {"bar": "missed, with an error in a change of substrate of 0.63 eV, against a bar of 0.40 and 1.31 for predicting no change", "least_change_taken_as_resolved": "0.65 eV"}, "hole barrier": {"bar": "missed, with an error in a change of substrate of 0.80 eV, against a bar of 0.40 and 1.71 for predicting no change", "least_change_taken_as_resolved": "0.8 eV"}}, "failed": {"a barrier's change between two metals on one substrate": "an error of 0.44 eV, against a bar of 0.40 and 0.38 for predicting no change", "work of separation": "an error in a change of 1.04 J/m², against a bar of 0.45 and 0.54 for predicting no change"}}, "known_limit": "Against measurements of liquid metals on crystals with a gap, this method's works of separation did worse than predicting no change. They are those of ideal, clean faces, and can be many times the measured ones, above all on diamond, SiC and nitrides.", "warnings": ["The 4f electrons of Pr are held in the core, as for a trivalent atom, by pslibrary's PAW files with an added f projector that was set by agreement with VASP.", "In real RbPrSe₂, 4f levels can lie inside this gap, which may then be narrower, and neither code has them.", "Nothing tests how far the two crystals would react in time, or whether this interface could be grown. Other faces, endings or oxygen contents can give very different values."], "substrate": {"formula": "RbPrSe2", "space_group": "R-3m", "lattice_lengths_A": [4.378, 4.378, 23.768], "face": "(10-14)", "cells_in_the_ending": 1, "outer_planes_before_relaxing": "RbPrSe, Se at 0.4 Å", "on_the_relaxed_bare_face": "each element's outermost atom lies at a depth of 0.0 Å for Se, 0.0 Å for Rb and 0.4 Å for Pr", "hse06_gap_eV": 2.51, "r2scan_rvv10_gap_without_spin_orbit_coupling_eV": 2.19, "spin_orbit_coupling_included": true, "bare_ionisation_energy_eV": 4.96, "bare_electron_affinity_eV": 2.45}, "film": {"formula": "IrO2", "space_group": "P4_2/mnm", "lattice_lengths_A": [4.47, 4.47, 3.159], "face": "(100)", "cells_in_the_ending": 1, "outer_planes_before_relaxing": "O, Ir at 0.9 Å, O at 1.7 Å, O at 2.2 Å", "on_the_relaxed_bare_face": "each element's outermost atom lies at a depth of 0.0 Å for O and 0.9 Å for Ir", "note": "The lattice lengths are the unstrained crystal's, and the bare levels the strained film's.", "bare_work_function_eV": 6.12}, "fit": "3 cells of IrO₂(100) on 1 of RbPrSe₂(10-14), with [010] along [1-210], in 41.1 Å² and 78 atoms; the film is strained by −0.8% and −2.1% in the plane and +2.1% along its normal", "values": {"electron_barrier_eV": 1.27, "hole_barrier_eV": 1.24, "work_of_separation_J_per_m2": 1.43, "shortest_distance_across_A": 2.21, "interface_dipole_eV": 2.4}, "standard_errors": {}, "definitions": {"electron_barrier_eV": "The substrate's conduction edge less the Fermi level.", "hole_barrier_eV": "The Fermi level less the substrate's valence edge.", "work_of_separation_J_per_m2": "The energy to part the interface into two relaxed slabs, with the film still strained.", "shortest_distance_across_A": "The shortest distance between an atom of the substrate and one of the film.", "interface_dipole_eV": "How far joining raises the film's levels against the substrate's, from where a common vacuum level puts them."}, "search": ["the learned potential PET-MAD, with D3's dispersion, relaxed 32 placings, and has a work of separation of 1.22 J/m² for this one", "RbPrSe₂ ends, before relaxing and in one cell of its face, in RbPrSe, Se at 0.4 Å", "IrO₂ ends, before relaxing and in one cell of its face, in O, Ir at 0.9 Å, O at 1.7 Å, O at 2.2 Å", "the potential has no spin, and was given La in place of Pr"], "other_endings": [], "bonding": "shortest distance across 2.21 Å (O–Pr, the film's atom first); contacts within 1.17 times their covalent radii and 0.7 Å of both atoms' shortest: O–Pr 2.4 per nm² at 2.21 Å, Ir–Se 4.9 per nm² at 2.55–2.92 Å, O–Rb 4.9 per nm² at 2.68–2.70 Å, Ir–Rb 2.4 per nm² at 3.35 Å", "structure": {"cell_A": [[4.378, 0.0, 0.0], [0.0, 9.398, 0.0], [0.0, 0.0, 46.08]], "symbols": "Se Rb Pr Se Se Rb Pr Se Se Rb Pr Se Se Rb Pr Se Se Rb Pr Se Se Rb Pr Se O Ir O O Ir O O Ir O O Ir O O Ir O O Ir O O Ir O O Ir O O Ir O O Ir O O Ir O O Ir O O Ir O O Ir O O Ir O O Ir O O Ir O O Ir O", "substrate_atoms": 24, "positions_from_the_learned_potential_A": [[0.0, 1.78, 7.13], [2.19, 8.48, 7.2], [2.19, 3.69, 7.52], [0.0, 5.78, 7.53], [2.19, 3.83, 10.43], [0.0, 1.17, 10.53], [4.38, 5.93, 10.52], [2.18, 7.96, 10.72], [0.0, 5.93, 13.57], [2.19, 3.28, 13.77], [2.19, 7.98, 13.77], [0.0, 0.63, 13.96], [2.19, 7.97, 16.77], [0.0, 5.32, 16.96], [0.0, 0.62, 16.96], [2.19, 2.67, 17.15], [0.01, 0.65, 19.96], [2.19, 7.42, 20.34], [2.2, 2.73, 20.19], [0.01, 4.8, 20.33], [2.22, 2.69, 23.12], [4.29, 0.08, 23.41], [0.01, 4.68, 23.43], [2.24, 6.7, 24.01], [2.85, 0.18, 38.95], [3.4, 1.74, 37.94], [4.33, 0.18, 37.09], [2.17, 1.74, 36.47], [1.25, 0.18, 35.65], [0.36, 1.74, 34.8], [2.55, 0.18, 34.2], [3.43, 1.74, 33.35], [4.3, 0.17, 32.5], [2.12, 1.74, 31.91], [1.23, 0.17, 31.07], [0.34, 1.74, 30.25], [2.52, 0.17, 29.61], [3.44, 1.75, 28.79], [4.37, 0.17, 28.06], [2.21, 1.73, 27.29], [1.19, 0.17, 26.6], [0.47, 1.68, 25.64], [2.85, 3.31, 38.95], [3.4, 4.88, 37.94], [4.33, 3.31, 37.09], [2.17, 4.88, 36.47], [1.25, 3.31, 35.65], [0.36, 4.88, 34.8], [2.55, 3.31, 34.2], [3.43, 4.88, 33.35], [4.3, 3.31, 32.5], [2.12, 4.87, 31.91], [1.23, 3.31, 31.06], [0.34, 4.87, 30.22], [2.52, 3.32, 29.59], [3.43, 4.89, 28.72], [4.36, 3.31, 27.98], [2.19, 4.88, 27.2], [1.23, 3.28, 26.52], [0.3, 4.82, 25.64], [2.85, 6.44, 38.95], [3.4, 8.01, 37.94], [4.33, 6.44, 37.09], [2.17, 8.01, 36.47], [1.25, 6.44, 35.65], [0.36, 8.01, 34.8], [2.55, 6.44, 34.2], [3.43, 8.01, 33.35], [4.3, 6.44, 32.5], [2.12, 8.0, 31.91], [1.23, 6.44, 31.06], [0.34, 8.0, 30.23], [2.53, 6.43, 29.58], [3.44, 7.98, 28.76], [0.01, 6.44, 27.94], [2.19, 7.99, 27.26], [1.24, 6.47, 26.35], [0.32, 8.1, 25.71]], "relaxed_positions_A": [[0.0, 1.78, 7.13], [2.19, 8.48, 7.2], [2.19, 3.69, 7.52], [0.0, 5.78, 7.53], [2.19, 3.83, 10.43], [0.0, 1.17, 10.53], [4.38, 5.93, 10.52], [2.18, 7.96, 10.72], [0.0, 5.93, 13.57], [2.19, 3.28, 13.77], [2.19, 7.98, 13.77], [0.0, 0.63, 13.96], [2.19, 7.97, 16.77], [0.0, 5.32, 16.96], [0.0, 0.62, 16.96], [2.19, 2.67, 17.15], [-0.01, 0.64, 19.95], [2.17, 7.37, 20.21], [2.18, 2.68, 20.15], [-0.01, 4.71, 20.21], [2.22, 2.69, 23.32], [4.2, -0.02, 23.22], [0.02, 4.68, 23.24], [2.25, 6.65, 23.69], [2.91, 0.04, 38.56], [3.46, 1.61, 37.56], [4.39, 0.04, 36.71], [2.23, 1.61, 36.08], [1.31, 0.04, 35.26], [0.43, 1.61, 34.41], [2.61, 0.04, 33.81], [3.49, 1.61, 32.96], [4.37, 0.04, 32.12], [2.18, 1.6, 31.52], [1.3, 0.04, 30.68], [0.41, 1.61, 29.87], [2.59, 0.04, 29.22], [3.51, 1.62, 28.4], [4.45, 0.03, 27.71], [2.27, 1.61, 26.89], [1.26, 0.04, 26.24], [0.43, 1.54, 25.35], [2.91, 3.17, 38.56], [3.46, 4.74, 37.56], [4.39, 3.17, 36.71], [2.23, 4.74, 36.08], [1.31, 3.17, 35.26], [0.43, 4.74, 34.41], [2.61, 3.17, 33.81], [3.49, 4.74, 32.96], [4.37, 3.17, 32.12], [2.18, 4.74, 31.52], [1.3, 3.17, 30.67], [0.4, 4.73, 29.84], [2.6, 3.18, 29.2], [3.5, 4.74, 28.34], [4.48, 3.18, 27.61], [2.25, 4.75, 26.82], [1.31, 3.14, 26.05], [0.26, 4.74, 25.44], [2.91, 6.31, 38.56], [3.46, 7.87, 37.56], [4.39, 6.31, 36.71], [2.23, 7.87, 36.08], [1.31, 6.31, 35.26], [0.43, 7.87, 34.41], [2.61, 6.31, 33.81], [3.49, 7.87, 32.96], [4.37, 6.3, 32.12], [2.18, 7.87, 31.52], [1.3, 6.3, 30.68], [0.41, 7.86, 29.86], [2.59, 6.29, 29.21], [3.5, 7.85, 28.4], [0.07, 6.3, 27.62], [2.25, 7.87, 26.9], [1.31, 6.35, 26.04], [0.35, 7.95, 25.42]], "largest_force_eV_per_A": 0.065}, "run_times": ["structure search with the learned potential PET-MAD and D3 (78 atoms): 147 s on 16 vCPUs (AMD EPYC).", "r²SCAN+rVV10 potentials and edges of a bulk crystal in our DFT code (4 atoms): 6 s on 16 vCPUs (AMD EPYC).", "HSE06 band edges of a bulk crystal in our DFT code (4 atoms): 21 s on 16 vCPUs (AMD EPYC).", "r²SCAN+rVV10 relaxation of a slab in our DFT code, 3 runs (24 to 78 atoms): 46 to 404 s each on 16 vCPUs (AMD EPYC, Intel Xeon).", "r²SCAN+rVV10 single point of a slab in our DFT code, 3 runs (24 to 78 atoms): 26 to 221 s each on 16 vCPUs (AMD EPYC, Intel Xeon)."]}